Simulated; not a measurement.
{"series": "On Ni(111) with an adatom, one Ni atom takes one tfac after another", "what_changes": "their number", "about": "These values are gathered from the members' own records, and the series may have further members that aren't given here. A pair of members is compared in the methods that have both. The methods disagree on it if two put it in opposite orders, each by more than any stated margin, and it's otherwise too close to tell if one is within that margin. Signs are counted likewise. A percentage is null where the mean size is within the margin. Agreement between methods doesn't show that they're right.", "quantities": [{"quantity": "the energy to take up the last ligand from its acid, in eV", "methods_and_checks": ["A model of a step in thermal atomic layer etching. Materials and reagents are varied systematically, so this pair needn't be a known or workable etch. Each value is the energy of its equation's right side less the left, so a large positive one is a very unfavourable step. What isn't in square brackets is a gas. Each gas is the one written molecule, though some would condense or form dimers, as those of Al and Ga do strongly. Plane-wave PAW DFT, with no zero-point terms. Learned potentials proposed the structures, r²SCAN+rVV10 converged them, and any other method is a single point on those. RPBE has no dispersion term, so can put a state that dispersion binds, as it does a large adsorbed molecule, far too high. This sort of step hasn't been checked against measurements on surfaces."], "members": [{"member": "1", "note": "[surface] + Htfac → [Ni with 1 tfac] + 0.5 H₂. A ligand's carbon atoms bond to the terrace. tfac is trifluoroacetylacetonate.", "r²SCAN+rVV10": -2.11, "rev-vdW-DF2": -1.36, "RPBE": 0.43}, {"member": "2", "note": "[Ni with 1 tfac] + Htfac → [Ni with 2 tfac] + 0.5 H₂. A ligand's carbon atoms bond to the terrace. The surface has reduced one tfac or more, by their Bader charges. tfac is trifluoroacetylacetonate. Its own record lists a doubt.", "r²SCAN+rVV10": -2.47, "rev-vdW-DF2": -1.48, "RPBE": 1.04}], "agreement": {"margin": 0.03, "rev-vdW-DF2 against r²SCAN+rVV10": {"on_each_member's_sign": {"agree": 2, "disagree": 0}, "on_each_pair's_order": {"agree": 1, "disagree": 0}, "mean_difference": 0.87, "mean_absolute_difference_as_percent_of_the_mean_size": 38.0, "mean_absolute_difference_in_changes_between_members_as_percent_of_their_mean_size": 66.7}, "RPBE against r²SCAN+rVV10": {"on_each_member's_sign": {"agree": 0, "disagree": 2}, "on_each_pair's_order": {"agree": 0, "disagree": 1}, "mean_difference": 3.03, "mean_absolute_difference_as_percent_of_the_mean_size": 132.1, "mean_absolute_difference_in_changes_between_members_as_percent_of_their_mean_size": 269.4}}}, {"quantity": "the energy for the atom to leave with its ligands, in eV", "methods_and_checks": ["A model of a step in thermal atomic layer etching. Materials and reagents are varied systematically, so this pair needn't be a known or workable etch. Each value is the energy of its equation's right side less the left, so a large positive one is a very unfavourable step. What isn't in square brackets is a gas. Each gas is the one written molecule, though some would condense or form dimers, as those of Al and Ga do strongly. Plane-wave PAW DFT, with no zero-point terms. Learned potentials proposed the structures, r²SCAN+rVV10 converged them, and any other method is a single point on those. RPBE has no dispersion term, so can put a state that dispersion binds, as it does a large adsorbed molecule, far too high. This sort of step hasn't been checked against measurements on surfaces."], "members": [{"member": "1", "note": "[Ni with 1 tfac] → [flat surface] + Ni(tfac). A ligand's carbon atoms bond to the terrace.", "r²SCAN+rVV10": 3.31, "rev-vdW-DF2": 2.7, "RPBE": 0.66}, {"member": "2", "note": "[Ni with 2 tfac] → [flat surface] + Ni(tfac)₂. A ligand's carbon atoms bond to the terrace. The surface has reduced one tfac or more, by their Bader charges. In r²SCAN+rVV10 another spin of Ni(tfac)₂ lies within 0.3 eV, which the other methods didn't calculate and may prefer. Its own record lists a doubt.", "r²SCAN+rVV10": 3.6, "rev-vdW-DF2": 2.2, "RPBE": -1.87}], "agreement": {"margin": 0.03, "rev-vdW-DF2 against r²SCAN+rVV10": {"on_each_member's_sign": {"agree": 2, "disagree": 0}, "on_each_pair's_order": {"agree": 0, "disagree": 1}, "mean_difference": -1.0, "mean_absolute_difference_as_percent_of_the_mean_size": 29.1, "mean_absolute_difference_in_changes_between_members_as_percent_of_their_mean_size": 272.4}, "RPBE against r²SCAN+rVV10": {"on_each_member's_sign": {"agree": 1, "disagree": 1}, "on_each_pair's_order": {"agree": 0, "disagree": 1}, "mean_difference": -4.06, "mean_absolute_difference_as_percent_of_the_mean_size": 117.5, "mean_absolute_difference_in_changes_between_members_as_percent_of_their_mean_size": 972.4}}}, {"quantity": "the energy of the whole removal from this site, in eV", "methods_and_checks": ["A model of a step in thermal atomic layer etching. Materials and reagents are varied systematically, so this pair needn't be a known or workable etch. Each value is the energy of its equation's right side less the left, so a large positive one is a very unfavourable step. What isn't in square brackets is a gas. Each gas is the one written molecule, though some would condense or form dimers, as those of Al and Ga do strongly. Plane-wave PAW DFT, with no zero-point terms. Learned potentials proposed the structures, r²SCAN+rVV10 converged them, and any other method is a single point on those. RPBE has no dispersion term, so can put a state that dispersion binds, as it does a large adsorbed molecule, far too high. This sort of step hasn't been checked against measurements on surfaces."], "members": [{"member": "1", "note": "[surface] + Htfac → [flat surface] + Ni(tfac) + 0.5 H₂.", "r²SCAN+rVV10": 1.2, "rev-vdW-DF2": 1.34, "RPBE": 1.09}, {"member": "2", "note": "[surface] + 2 Htfac → [flat surface] + Ni(tfac)₂ + H₂. In r²SCAN+rVV10 another spin of Ni(tfac)₂ lies within 0.3 eV, which the other methods didn't calculate and may prefer. Its own record lists a doubt.", "r²SCAN+rVV10": -0.99, "rev-vdW-DF2": -0.64, "RPBE": -0.41}], "agreement": {"margin": 0.03, "rev-vdW-DF2 against r²SCAN+rVV10": {"on_each_member's_sign": {"agree": 2, "disagree": 0}, "on_each_pair's_order": {"agree": 1, "disagree": 0}, "mean_difference": 0.245, "mean_absolute_difference_as_percent_of_the_mean_size": 22.4, "mean_absolute_difference_in_changes_between_members_as_percent_of_their_mean_size": 9.6}, "RPBE against r²SCAN+rVV10": {"on_each_member's_sign": {"agree": 2, "disagree": 0}, "on_each_pair's_order": {"agree": 1, "disagree": 0}, "mean_difference": 0.235, "mean_absolute_difference_as_percent_of_the_mean_size": 31.5, "mean_absolute_difference_in_changes_between_members_as_percent_of_their_mean_size": 31.5}}}, {"quantity": "the energy of the whole removal from the bulk crystal, in eV", "methods_and_checks": ["A model of a step in thermal atomic layer etching. Materials and reagents are varied systematically, so this pair needn't be a known or workable etch. Each value is the energy of its equation's right side less the left, so a large positive one is a very unfavourable step. What isn't in square brackets is a gas. Each gas is the one written molecule, though some would condense or form dimers, as those of Al and Ga do strongly. Plane-wave PAW DFT, with no zero-point terms. Learned potentials proposed the structures, r²SCAN+rVV10 converged them, and any other method is a single point on those. RPBE has no dispersion term, so can put a state that dispersion binds, as it does a large adsorbed molecule, far too high. This sort of step hasn't been checked against measurements on surfaces."], "members": [{"member": "1", "note": "[Ni's share of the crystal] + Htfac → Ni(tfac) + 0.5 H₂.", "r²SCAN+rVV10": 2.5, "rev-vdW-DF2": 2.48, "RPBE": 2.09}, {"member": "2", "note": "[Ni's share of the crystal] + 2 Htfac → Ni(tfac)₂ + H₂. In r²SCAN+rVV10 another spin of Ni(tfac)₂ lies within 0.3 eV, which the other methods didn't calculate and may prefer. Its own record lists a doubt.", "r²SCAN+rVV10": 0.31, "rev-vdW-DF2": 0.5, "RPBE": 0.59}], "agreement": {"margin": 0.03, "rev-vdW-DF2 against r²SCAN+rVV10": {"on_each_member's_sign": {"agree": 2, "disagree": 0}, "on_each_pair's_order": {"agree": 1, "disagree": 0}, "mean_difference": 0.085, "mean_absolute_difference_as_percent_of_the_mean_size": 7.5, "mean_absolute_difference_in_changes_between_members_as_percent_of_their_mean_size": 9.6}, "RPBE against r²SCAN+rVV10": {"on_each_member's_sign": {"agree": 2, "disagree": 0}, "on_each_pair's_order": {"agree": 1, "disagree": 0}, "mean_difference": -0.065, "mean_absolute_difference_as_percent_of_the_mean_size": 24.6, "mean_absolute_difference_in_changes_between_members_as_percent_of_their_mean_size": 31.5}}}]}